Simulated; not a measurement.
{"property": "segregation of a dopant, solute or vacancy to a planar fault", "host": "InP", "host_structure": "zinc-blende", "fault": "coherent twin boundary on (1 1 1)", "guest": "Ge on a site of P, at a charge of −1", "series": ["Guests on sites of P at the coherent twin boundary on (1 1 1) in zinc-blende InP"], "definition": "A segregation energy is that of the cell with the guest at a site, less that with it at the reference, 8.2 Å from the fault's middle. A negative one means that the fault binds the guest. The twin is a rotated one, which keeps the crystal's polarity. The cell has a uniform background of opposite charge, and no free carriers. The record is for this charge alone, which needn't be the stable one. The fault is polar: in r²SCAN an electron's potential energy steps by +0.015 eV across it, as the height rises towards the cation face. So a negative guest lies 0.015 eV higher anywhere above the fault, until free carriers screen the step. Its energies are shifted to count from the crystal on the other side, with the repeated cell's own field taken out. Every method takes r²SCAN's step, so they agree more than they otherwise would. ", "method": "r²SCAN in VASP 6.6.1, with plane waves and PAW, in a fixed periodic cell of 240 sites, in which the faults lie 17 Å apart and the guest 14.6 Å from its images. The learned potential PET-MAD, which knows no charge, relaxed 20 starts, with the guest or its neighbours pushed off each site. r²SCAN relaxed every atom, from each ideal site, shaken and without symmetry. It took the PAW files P, In and Ge_d, and our own optimiser moved the atoms. Any Bader charges are critic2's, on VASP's grid, and any moments are within the PAW spheres. The plane waves had a cutoff of 390 eV, with Gaussian smearing of 0.01 eV, and energies are taken to zero width. The k-mesh was 2×2×1, shifted off Γ. Each final structure was run with and without spin, unless it had closed shells and a gap of over 0.4 eV, and the lower state kept. HSE06 and PBEsol repeated the main sites as single points on r²SCAN's structures, at 390 and 390 eV. The structures were scaled by 0.998 for PBEsol, which brings the pure host to that functional's own volume. HSE06 began from r²SCAN's spin, at the one k-point (¼, ¼, ¼) and with a coarser grid for the orbitals, and its energies add r²SCAN's change from those to its own mesh and grid. There is no spin–orbit coupling, and no vibration or temperature. Neighbours are listed out to 3.14 Å, or to 1.22 times the nearest one's distance if that is more. The clean fault's and the perfect crystal's values are from smaller cells, with their own meshes and cutoffs. VASP's warning BRMIX is harmless where it comes from starting a charged cell with neutral atoms' densities.", "known_errors": "No segregation energy has been checked against a measurement. Wider or longer cells moved ten guests' energies by 0.003 eV (3%) on average, and at most by 0.019. A search with about three times the starts, and harder shakes, changed one of 32 cases drawn at random by over 0.01 eV: an interstitial H, by 0.08. None of those guests had a lone pair. Any checks and tests that are quoted were made in another program, our DFT code, on like cells. On 33 cases in semiconductors, the two programs' segregation energies differed on average by 0.005 eV (2%) in r²SCAN and 0.004 (2%) in HSE06, and at most by 0.04 of 1.5 eV.", "segregation_energy_on_the_site_nearest_the_fault's_middle_eV": {"r2SCAN": 0.02, "HSE06": 0.02, "PBEsol": 0.021}, "agreement": "The methods agree on the sign. They span 0.001, or 5% of their mean size.", "lowest_site_near_the_fault": {"height_ang": -2.15, "segregation_energy_eV": {"r2SCAN": 0.008, "HSE06": 0.007, "PBEsol": 0.009}}, "sites": [{"height_ang": 1.29, "segregation_energy_eV": {"r2SCAN": 0.02, "HSE06": 0.02, "PBEsol": 0.021}, "r2SCAN": {"without_the_guest": {"stacking": "hexagonal", "neighbours_ang": "3 In at 2.574, 1 In at 2.582"}, "neighbours_ang": "3 In at 2.563, 1 In at 2.573", "move_off_the_site_ang": 0.0, "bader_charge_e": -0.5, "gap_on_a_mesh_that_misses_the_band_edges_eV": 1.42}}, {"height_ang": -2.15, "segregation_energy_eV": {"r2SCAN": 0.008, "HSE06": 0.007, "PBEsol": 0.009}, "r2SCAN": {"without_the_guest": {"stacking": "cubic", "neighbours_ang": "4 In at 2.576"}, "neighbours_ang": "4 In at 2.564", "move_off_the_site_ang": 0.01, "bader_charge_e": -0.5, "gap_on_a_mesh_that_misses_the_band_edges_eV": 1.43}}, {"height_ang": 4.72, "segregation_energy_eV": {"r2SCAN": 0.015}, "r2SCAN": {"without_the_guest": {"stacking": "cubic", "neighbours_ang": "4 In at 2.575"}, "neighbours_ang": "4 In at 2.563", "move_off_the_site_ang": 0.0, "bader_charge_e": -0.5, "gap_on_a_mesh_that_misses_the_band_edges_eV": 1.44}}, {"height_ang": -5.59, "segregation_energy_eV": {"r2SCAN": 0.0}, "r2SCAN": {"without_the_guest": {"stacking": "cubic", "neighbours_ang": "4 In at 2.575"}, "neighbours_ang": "4 In at 2.563", "move_off_the_site_ang": 0.0, "bader_charge_e": -0.5, "gap_on_a_mesh_that_misses_the_band_edges_eV": 1.44}}, {"height_ang": 8.15, "role": "the reference", "stands_at_eV": 0.015, "r2SCAN": {"without_the_guest": {"stacking": "cubic", "neighbours_ang": "4 In at 2.575"}, "neighbours_ang": "4 In at 2.563", "move_off_the_site_ang": 0.0, "bader_charge_e": -0.5, "gap_on_a_mesh_that_misses_the_band_edges_eV": 1.44}}], "clean_fault_r2SCAN": {"energy_mJ_per_m2": 8.3, "expansion_along_the_normal_ang": 0.007, "volume_for_each_site_ang3": 26.29}, "perfect_crystal_r2SCAN": {"space_group": "F-43m (216)", "unstrained_cell_to_which_the_indices_refer": {"a_ang": 5.946, "b_ang": 5.946, "c_ang": 5.946, "alpha": 90.0, "beta": 90.0, "gamma": 90.0}, "bulk_modulus_at_fixed_shape_and_sites_GPa": 70, "unstrained_gap_on_its_own_denser_mesh_eV": 0.94}, "structures_r2SCAN": {"about": "The atoms are those nearest the guest, in Å from it, with z along the fault's normal.", "cell_ang": [[12.614, -7.283, 0.0], [0.0, 14.566, 0.0], [0.0, 0.0, 34.347]], "at_a_height_of_1.29_ang": ["Ge 0.000 0.000 0.000", "In 2.092 1.208 0.854", "In -2.093 1.207 0.854", "In -0.002 -2.418 0.853", "In -0.001 0.000 -2.573", "P 2.125 3.654 0.006", "P 4.227 0.014 0.006", "P 2.099 -3.670 0.005", "P -2.130 3.652 0.005", "P -4.229 0.014 0.006", "P -2.103 -3.671 0.005", "P 2.123 1.226 3.448", "P -0.002 -2.453 3.447", "P -2.126 1.226 3.448", "P 2.105 1.215 -3.476", "P -0.002 -2.431 -3.477", "P -2.107 1.214 -3.477"], "at_the_reference": ["Ge 0.000 0.000 0.000", "In 2.094 1.208 0.850", "In -0.001 -2.418 0.850", "In -2.094 1.208 0.850", "In 0.000 -0.001 -2.565", "P 2.125 3.655 0.005", "P -2.125 3.655 0.005", "P 4.228 0.011 0.005", "P 2.103 -3.669 0.005", "P -4.229 0.011 0.005", "P 2.125 1.226 3.446", "P -2.104 -3.669 0.006", "P 0.000 -2.454 3.446", "P -2.125 1.226 3.446", "P -2.106 -1.217 -3.463", "P 0.000 2.432 -3.463", "P 2.107 -1.217 -3.464"]}, "run_times": ["r²SCAN relaxation of the perfect crystal, in VASP (2 atoms): 128 s on 16 vCPUs (AMD EPYC).", "r²SCAN relaxation of a fault, with single points of it and of the perfect crystal, in VASP, 2 runs (20 to 40 atoms): 197 to 671 s each on 32 vCPUs (AMD EPYC).", "a search of a guest's sites and forms on the learned potential PET-MAD (240 atoms): 89 s on 16 vCPUs (AMD EPYC).", "r²SCAN runs of the wide cell without a guest, in VASP, 2 runs (240 atoms): 1,212 to 3,933 s each on 32 vCPUs (AMD EPYC).", "r²SCAN relaxation and single point of a guest at one site, in VASP, 5 runs (240 atoms): 2,036 to 3,519 s each on 32 vCPUs (AMD EPYC, Intel Xeon).", "HSE06 single points on r²SCAN's structures, in VASP, 3 runs (240 atoms): 6,293 to 7,388 s each on 60 vCPUs (Intel Xeon).", "PBEsol search for the perfect crystal's volume, in VASP (2 atoms): 20 s on 16 vCPUs (AMD EPYC).", "PBEsol single points on r²SCAN's structures, in VASP, 3 runs (240 atoms): 487 to 637 s each on 32 vCPUs (AMD EPYC, Intel Xeon)."]}